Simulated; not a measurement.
{"material": "P4/mmm TiAlN₂(110) [rock salt (100)] on R-3m KDyS₂(10-14)", "family": "metals on semiconductors and insulators", "design": {"substrate": "KDyS2", "film": "TiAlN2", "fit": 1}, "method": "One abrupt interface between two stoichiometric slabs in vacuum, at 0 K, with the film strained to the substrate. Indices are on the axes of each space group's standard setting. Each crystal was relaxed beforehand in r²SCAN+rVV10 in VASP. The learned potential PET-MAD ranked its faces and endings, and with D3 chose the arrangement, and but for magnetic metals and some other magnets set the film's thinning and inner displacements and each slab's far face, which DFT holds as they are. r²SCAN+rVV10 in our DFT code (PAW, 480 eV, dipole correction) relaxed up to 6 Å on each side of the interface, and the same atoms of each slab alone, for up to three pairs of endings. The values are those of the pair with the highest work of separation less the cost of its two cuts, which is the potential's less what the bare slabs gain in DFT. Band edges are those of the unstrained bulk crystals in HSE06, plus any spin–orbit shift from r²SCAN in VASP, lined up by the atoms' potentials in each slab's middle, and followed to the interface along any field there.", "check_against_measurements": {"summary": "The barriers were compared with published measurements on 249 pairs, whatever face was measured and with a pair's two barriers related by its measured gap, and were 0.45 eV off for electrons and 0.53 for holes (root mean square), with the largest misses on wide gaps. Their differences between two substrates under one metal beat predicting none, though for electrons only narrowly without the gaps of over 5 eV, but those between two metals on one substrate didn't: they were 0.44 eV off against 0.38, though 70% of those measured at 0.2 eV or more had the right sign. The works were compared with those of 62 pairs, mostly from liquid drops on ceramics or glass and then raised by 28% (the median by which the solid metals' calculated surface energies exceed their liquids' measured surface tensions), and were 0.76 J/m² too high on average, most of all on nitrides, SiC and diamond, and their differences were worse than predicting none (1.04 against 0.54 J/m²). The dipole is unchecked. Where two metals' barriers were calculated to differ by 0.65 eV or more, the measured difference was typically a third of that, so a ranking of metals is the calculation's, and may not hold in real contacts. The 25 electron barriers that were calculated at 0.6 eV or less, with 1.5 eV or more for holes, were 0.5 eV too low on average. About a fifth of the library was added after this comparison: most of its magnets, ordered alloys and semimetals, every crystal of over 24 atoms, and those with Pr, Nd or a noble gas. Eleven electron barriers with those metals, seven of them Cr's, were then 0.77 eV off, or 0.43 without Cr on BN, which was 2.2 eV too low. Three more were stopped unfinished.", "properties": {"electron barrier": {"bar": "missed, with an error in a change of substrate of 0.63 eV, against a bar of 0.40 and 1.31 for predicting no change", "least_change_taken_as_resolved": "0.65 eV"}, "hole barrier": {"bar": "missed, with an error in a change of substrate of 0.80 eV, against a bar of 0.40 and 1.71 for predicting no change", "least_change_taken_as_resolved": "0.8 eV"}}, "failed": {"a barrier's change between two metals on one substrate": "an error of 0.44 eV, against a bar of 0.40 and 0.38 for predicting no change", "work of separation": "an error in a change of 1.04 J/m², against a bar of 0.45 and 0.54 for predicting no change"}}, "known_limit": "Against measurements of liquid metals on crystals with a gap, this method's works of separation did worse than predicting no change. They are those of ideal, clean faces, and can be many times the measured ones, above all on diamond, SiC and nitrides. Where our DFT code holds a lanthanide's 4f shell in the core, it uses pslibrary's PAW files with an added f projector. That projector was set by agreement with VASP, so a repeat in VASP isn't wholly independent.", "warnings": ["The 4f electrons of Dy are held in the core, as for a trivalent atom, by pslibrary's PAW files with an added f projector that was set by agreement with VASP.", "TiAlN₂ is a small ordered cell, which stands for a crystal whose mixed atoms are usually disordered.", "Nothing tests how far the two crystals would react in time, or whether this interface could be grown. Other faces, endings or oxygen contents can give very different values."], "caution": "Some of these results are doubtful; see the notes after them.", "substrate": {"formula": "KDyS2", "space_group": "R-3m", "lattice_lengths_A": [4.018, 4.018, 21.822], "face": "(10-14)", "cells_in_the_ending": 1, "outer_planes_before_relaxing": "KDyS, S at 0.4 Å, KDyS at 3.1 Å", "on_the_relaxed_bare_face": "each element's outermost atom lies at a depth of 0.0 Å for K, 0.0 Å for S and 0.4 Å for Dy", "hse06_gap_eV": 3.16, "r2scan_rvv10_gap_without_spin_orbit_coupling_eV": 2.63, "spin_orbit_coupling_included": true, "bare_ionisation_energy_eV": 5.37, "bare_electron_affinity_eV": 2.21}, "film": {"formula": "TiAlN2", "space_group": "P4/mmm", "lattice_lengths_A": [2.923, 2.923, 4.207], "face": "(110)", "cells_in_the_ending": 1, "outer_planes_before_relaxing": "TiAlN₂, TiAlN₂ at 2.1 Å", "on_the_relaxed_bare_face": "each element's outermost atom lies at a depth of 0.0 Å for N, 0.2 Å for Ti and 0.2 Å for Al", "note": "The lattice lengths are the unstrained crystal's, and the bare levels the strained film's.", "bare_work_function_eV": 2.5}, "fit": "2 cells of TiAlN₂(110) on 1 of KDyS₂(10-14), with [1-10] along [1-210], in 34.7 Å² and 76 atoms; the film is strained by +2.5% and −2.8% in the plane and +0.3% along its normal", "values": {"electron_barrier_eV": 0.2, "hole_barrier_eV": 2.96, "work_of_separation_J_per_m2": 0.65, "shortest_distance_across_A": 2.39, "interface_dipole_eV": 0.09}, "standard_errors": {"electron_barrier_eV": 0.2, "hole_barrier_eV": 0.2, "interface_dipole_eV": 0.2}, "definitions": {"electron_barrier_eV": "The substrate's conduction edge less the Fermi level.", "hole_barrier_eV": "The Fermi level less the substrate's valence edge.", "work_of_separation_J_per_m2": "The energy to part the interface into two relaxed slabs, with the film still strained.", "shortest_distance_across_A": "The shortest distance between an atom of the substrate and one of the film.", "interface_dipole_eV": "How far joining raises the film's levels against the substrate's, from where a common vacuum level puts them.", "standard_errors": "Rough allowances for tied endings, a field in a slab, charge in r²SCAN's bands or a semimetal's gap on the k-mesh. They aren't statistical, and leave out the method's own error."}, "search": ["the learned potential PET-MAD, with D3's dispersion, relaxed 32 placings, and has a work of separation of 0.74 J/m² for this one", "KDyS₂ ends, before relaxing and in one cell of its face, in KDyS, S at 0.4 Å, KDyS at 3.1 Å", "TiAlN₂ ends, before relaxing and in one cell of its face, in TiAlN₂, TiAlN₂ at 2.1 Å", "TiAlN₂'s indices are on its ordered cell's axes, and its (110) is the (100) face of its parent rock salt", "the potential has no spin, and was given Y in place of Dy"], "other_endings": [], "bonding": "shortest distance across 2.39 Å (Al–S, the film's atom first); contacts within 1.17 times their covalent radii and 0.7 Å of both atoms' shortest: Al–S 2.9 per nm² at 2.39 Å, Ti–K 2.9 per nm² at 3.08 Å, Ti–Dy 2.9 per nm² at 3.18 Å", "structure": {"cell_A": [[4.018, 0.0, 0.0], [0.0, 8.628, 0.0], [0.0, 0.0, 44.8]], "symbols": "S K Dy S S K Dy S S K Dy S S K Dy S S K Dy S S K Dy S S K Dy S Al Ti N N Al Ti N N Al Ti N N Al Ti N N Al Ti N N Al Ti N N Al Ti N N Al Ti N N Al Ti N N Al Ti N N Al Ti N N Al Ti N N", "substrate_atoms": 28, "positions_from_the_learned_potential_A": [[2.01, 8.45, 6.83], [0.01, 5.97, 6.83], [4.02, 1.56, 7.21], [2.01, 3.48, 7.18], [0.0, 1.69, 9.86], [2.01, 7.85, 9.93], [2.01, 3.6, 9.93], [4.02, 5.45, 10.11], [2.01, 3.58, 12.7], [0.0, 1.14, 12.89], [0.0, 5.46, 12.89], [2.01, 7.33, 13.07], [0.0, 5.45, 15.64], [2.01, 3.01, 15.82], [2.01, 7.33, 15.82], [0.0, 0.57, 16.0], [2.01, 7.33, 18.57], [0.0, 4.88, 18.75], [0.0, 0.57, 18.75], [2.01, 2.44, 18.93], [4.02, 0.57, 21.55], [2.01, 6.79, 21.64], [2.01, 2.41, 21.67], [4.02, 4.34, 21.84], [2.01, 2.48, 24.49], [0.0, 0.08, 24.59], [4.02, 4.37, 24.45], [2.01, 6.23, 24.79], [4.01, 2.05, 37.74], [1.99, 8.52, 37.75], [4.0, 8.52, 37.97], [1.99, 2.05, 37.77], [2.0, 2.05, 35.75], [4.0, 8.52, 35.73], [1.99, 8.52, 35.79], [4.0, 2.05, 35.73], [4.01, 2.05, 33.7], [1.99, 8.52, 33.72], [4.0, 8.52, 33.69], [2.0, 2.05, 33.71], [2.0, 2.05, 31.64], [4.0, 8.52, 31.63], [1.99, 8.53, 31.66], [4.0, 2.05, 31.65], [4.0, 2.04, 29.59], [1.99, 8.49, 29.6], [4.0, 8.51, 29.58], [2.0, 2.05, 29.61], [2.0, 2.07, 27.48], [4.0, 8.51, 27.65], [2.0, 8.55, 27.37], [4.0, 2.06, 27.59], [4.01, 6.37, 37.74], [1.99, 4.21, 37.75], [4.0, 4.21, 37.97], [1.99, 6.37, 37.77], [2.0, 6.37, 35.75], [4.0, 4.21, 35.73], [1.99, 4.21, 35.79], [4.0, 6.37, 35.73], [4.01, 6.37, 33.7], [1.99, 4.21, 33.72], [4.0, 4.21, 33.69], [2.0, 6.37, 33.71], [2.0, 6.37, 31.66], [4.0, 4.21, 31.64], [1.99, 4.2, 31.67], [4.0, 6.37, 31.66], [4.0, 6.37, 29.56], [1.99, 4.24, 29.62], [4.0, 4.22, 29.59], [1.99, 6.37, 29.65], [2.0, 6.35, 27.21], [4.0, 4.2, 27.7], [1.99, 4.19, 27.43], [4.0, 6.36, 27.57]], "relaxed_positions_A": [[2.01, 8.45, 6.83], [0.01, 5.97, 6.83], [4.02, 1.56, 7.21], [2.01, 3.48, 7.18], [0.0, 1.69, 9.86], [2.01, 7.85, 9.93], [2.01, 3.6, 9.93], [4.02, 5.45, 10.11], [2.01, 3.58, 12.7], [0.0, 1.14, 12.89], [0.0, 5.46, 12.89], [2.01, 7.33, 13.07], [0.0, 5.45, 15.64], [2.01, 3.01, 15.82], [2.01, 7.33, 15.82], [0.0, 0.57, 16.0], [2.01, 7.33, 18.57], [0.0, 4.88, 18.75], [0.0, 0.57, 18.75], [2.01, 2.44, 18.93], [4.02, 0.58, 21.52], [2.01, 6.8, 21.66], [2.01, 2.44, 21.68], [4.02, 4.34, 21.83], [2.01, 2.53, 24.45], [-0.0, 0.16, 24.58], [4.02, 4.42, 24.49], [2.01, 6.29, 24.78], [4.0, 2.03, 37.79], [1.99, 8.5, 37.8], [4.0, 8.5, 38.02], [1.99, 2.03, 37.82], [2.0, 2.03, 35.8], [4.0, 8.5, 35.78], [1.99, 8.5, 35.84], [4.0, 2.03, 35.78], [4.01, 2.03, 33.74], [1.99, 8.5, 33.77], [4.0, 8.5, 33.74], [2.0, 2.03, 33.75], [2.0, 2.03, 31.66], [4.0, 8.49, 31.63], [1.99, 8.51, 31.69], [4.0, 2.03, 31.69], [4.0, 2.03, 29.61], [1.99, 8.46, 29.58], [4.0, 8.48, 29.61], [2.0, 2.03, 29.64], [2.0, 2.05, 27.53], [4.0, 8.48, 27.65], [1.99, 8.55, 27.41], [4.0, 2.03, 27.62], [4.0, 6.35, 37.79], [1.99, 4.19, 37.8], [4.0, 4.19, 38.02], [1.99, 6.34, 37.82], [2.0, 6.35, 35.8], [4.0, 4.19, 35.78], [1.99, 4.19, 35.84], [4.0, 6.35, 35.78], [4.01, 6.35, 33.74], [1.99, 4.19, 33.77], [4.0, 4.19, 33.74], [2.0, 6.35, 33.75], [2.0, 6.35, 31.68], [4.0, 4.2, 31.65], [1.99, 4.18, 31.7], [4.0, 6.35, 31.71], [4.0, 6.34, 29.54], [1.99, 4.24, 29.61], [4.0, 4.2, 29.61], [2.0, 6.34, 29.68], [2.0, 6.27, 27.17], [4.0, 4.16, 27.66], [1.99, 4.17, 27.41], [4.0, 6.34, 27.56]], "largest_force_eV_per_A": 0.037}, "notes_on_the_results": {"warnings": ["The Fermi level has reached r²SCAN's own conduction band, whose carriers hold it back, so the barriers are less sure. The edges are read just behind the relaxed atoms."]}, "run_times": ["structure search with the learned potential PET-MAD and D3 (76 atoms): 251 s on 16 vCPUs (AMD EPYC).", "r²SCAN+rVV10 potentials and edges of a bulk crystal in our DFT code (4 atoms): 7 s on 16 vCPUs (AMD EPYC).", "HSE06 band edges of a bulk crystal in our DFT code (4 atoms): 57 s on 16 vCPUs (AMD EPYC).", "r²SCAN+rVV10 relaxation of a slab in our DFT code, 3 runs (28 to 76 atoms): 27 to 99 s each on 16 vCPUs (AMD EPYC, Intel Xeon).", "r²SCAN+rVV10 single point of a slab in our DFT code, 3 runs (28 to 76 atoms): 24 to 301 s each on 16 vCPUs (AMD EPYC, Intel Xeon)."]}